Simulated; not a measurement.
{"series": "Wet etching by OH⁻ with N(CH₃)₄⁺, with 3 further water molecules: Si(NH₂)–NHSiH₃, with NH₂ or NHSiH₃ on the centre", "what_changes": "the number of NHSiH₃ groups on the centre", "about": "These values are gathered from the members' own records, and the series may have further members that aren't given here. A pair of members is compared in the methods that have both. The methods disagree on it if two put it in opposite orders, each by more than any stated margin, and it's otherwise too close to tell if one is within that margin. Signs are counted likewise. A percentage is null where the mean size is within the margin. Agreement between methods doesn't show that they're right.", "quantities": [{"quantity": "the free-energy barrier at 25 °C, in kJ/mol, as the largest rise from the separate reactants, their complex or an intermediate", "methods_and_checks": ["Each cluster is a free molecule, whose name gives the bond that breaks after a dash, or as atoms 1 and 2 of its SMILES, and one step's rate isn't a film's etch rate. The functionals' values are def2-TZVPD single points by PySCF 2.15.1, in SMD water unless another continuum is named, on B3LYP-D4's structures, which a learned potential proposed, and with B3LYP-D4's vibrations. Any CCSD(T) is Psi4 1.11's DLPNO, with MP2's correction to the basis limit and ωB97M-V's solvation. The separate reactants are the cluster alone, and the etchant with its waters, each at 1 mol/L but for water, which is pure. Every method's barrier is along the path whose top is the lowest found by ωB97M-V, though it may start from a minimum beside that path, and every method's highest free energy is on that same path, which needn't be the lowest by the other methods. These calculations missed their check against measurements. ωB97M-V's barriers are 13 kJ/mol (17%) off on average for molecules in water, and order 49 of 53 clearly different pairs rightly, but its differences are about as far off as the measured ones are large. Against films' etch rates it's 27 kJ/mol (30%) off for Si, Ge and their compounds, and 44 (54%) too low for metals' oxides. It orders only 24 of 35 clear pairs of films rightly, and wrongly makes nitride faster than silica in dilute HF, and Ge slower than Si in H₂O₂.", "Water's own path also runs in such a bath, so a barrier above water's doesn't mean that this etchant slows the step.", "The etchant's parts start together, and the cost of bringing them together from a dilute bath is left out."], "members": [{"member": "Si(NH₂)₃–NHSiH₃", "note": "Associative. Its zero leaves out the coming together of C₄H₁₂N⁺ and OH⁻ from a dilute bath, whose free energy is +6 kJ/mol by ωB97M-V at 1 mol/L, from three waters round each.", "ωB97M-V": 71.6, "PBE0-D3(BJ)": 71.4, "r²SCAN-D4": 69.3, "LC-ωPBE-D3(BJ)": 74.4, "ωB97M-V in C-PCM": 81.2}, {"member": "Si(NHSiH₃)(NH₂)₂–NHSiH₃", "note": "Associative. Its zero leaves out the coming together of C₄H₁₂N⁺ and OH⁻ from a dilute bath, whose free energy is +6 kJ/mol by ωB97M-V at 1 mol/L, from three waters round each.", "ωB97M-V": 54.1, "PBE0-D3(BJ)": 51.1, "r²SCAN-D4": 49.5, "LC-ωPBE-D3(BJ)": 52.5}, {"member": "Si(NHSiH₃)₂(NH₂)–NHSiH₃", "note": "Associative. Its zero leaves out the coming together of C₄H₁₂N⁺ and OH⁻ from a dilute bath, whose free energy is +6 kJ/mol by ωB97M-V at 1 mol/L, from three waters round each.", "ωB97M-V": 45.0, "PBE0-D3(BJ)": 47.6, "r²SCAN-D4": 45.3, "LC-ωPBE-D3(BJ)": 47.5, "ωB97M-V in C-PCM": 52.3}]}, {"quantity": "the path's highest free energy above the separate reactants at 25 °C, in kJ/mol", "methods_and_checks": ["Each cluster is a free molecule, whose name gives the bond that breaks after a dash, or as atoms 1 and 2 of its SMILES, and one step's rate isn't a film's etch rate. The functionals' values are def2-TZVPD single points by PySCF 2.15.1, in SMD water unless another continuum is named, on B3LYP-D4's structures, which a learned potential proposed, and with B3LYP-D4's vibrations. Any CCSD(T) is Psi4 1.11's DLPNO, with MP2's correction to the basis limit and ωB97M-V's solvation. The separate reactants are the cluster alone, and the etchant with its waters, each at 1 mol/L but for water, which is pure. Every method's barrier is along the path whose top is the lowest found by ωB97M-V, though it may start from a minimum beside that path, and every method's highest free energy is on that same path, which needn't be the lowest by the other methods. These calculations missed their check against measurements. ωB97M-V's barriers are 13 kJ/mol (17%) off on average for molecules in water, and order 49 of 53 clearly different pairs rightly, but its differences are about as far off as the measured ones are large. Against films' etch rates it's 27 kJ/mol (30%) off for Si, Ge and their compounds, and 44 (54%) too low for metals' oxides. It orders only 24 of 35 clear pairs of films rightly, and wrongly makes nitride faster than silica in dilute HF, and Ge slower than Si in H₂O₂.", "Water's own path also runs in such a bath, so a barrier above water's doesn't mean that this etchant slows the step.", "The etchant's parts start together, and the cost of bringing them together from a dilute bath is left out."], "members": [{"member": "Si(NH₂)₃–NHSiH₃", "ωB97M-V": 71.6, "PBE0-D3(BJ)": 71.4, "r²SCAN-D4": 69.3, "LC-ωPBE-D3(BJ)": 74.4, "ωB97M-V in C-PCM": 81.2}, {"member": "Si(NHSiH₃)(NH₂)₂–NHSiH₃", "ωB97M-V": 54.1, "PBE0-D3(BJ)": 51.1, "r²SCAN-D4": 49.5, "LC-ωPBE-D3(BJ)": 52.5}, {"member": "Si(NHSiH₃)₂(NH₂)–NHSiH₃", "ωB97M-V": 45.0, "PBE0-D3(BJ)": 47.6, "r²SCAN-D4": 45.3, "LC-ωPBE-D3(BJ)": 47.5, "ωB97M-V in C-PCM": 52.3}]}]}